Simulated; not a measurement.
{"material": "I4₁md NbP(001) on P-1 HfZrO₄(001) [baddeleyite (001)]", "family": "metals on semiconductors and insulators", "design": {"substrate": "HfZrO4", "film": "NbP", "fit": 1}, "method": "One abrupt interface between two stoichiometric slabs in vacuum, at 0 K, with the film strained to the substrate. The bulk runs that line the slabs up are on that build too, but HSE06's edges are from an earlier one, and keep the places that they have there against the middle of r²SCAN+rVV10's gap. Indices are on the axes of each space group's standard setting. Each crystal was relaxed beforehand in r²SCAN+rVV10 in VASP. The learned potential PET-MAD ranked its faces and endings, and with D3 chose the arrangement, and but for magnetic metals and some other magnets set the film's thinning and inner displacements and each slab's far face, which DFT holds as they are. On earlier builds of our DFT code (PAW, 480 eV, dipole correction), r²SCAN+rVV10 first relaxed up to 6 Å on each side of the interface, and the same atoms of each slab alone, for up to three pairs of endings. The reported pair is the one that then had the highest work of separation less the cost of its two cuts, which is the potential's less what the bare slabs gain in DFT. The (001) of NbP is cut with its metal outermost. Wherever its bare slab's outer plane isn't yet wholly of P, the method starts that slab again with its outer bilayer slid and turned over, so that each Nb lies over an atom of P in the next bilayer, and each P over one of Nb. The film is then joined to the substrate again. PET-MAD, with D3, tries 48 placings of the two relaxed slabs as rigid bodies, and r²SCAN+rVV10 relaxes the best. That cell ends 0.54 J/m² above the first, so the first is reported. In the reported joined cell, NbP's outer plane is still wholly of Nb. The other bare slab is the search's own, and may not be its lowest. Band edges are those of the unstrained bulk crystals in HSE06, plus any spin–orbit shift, lined up by the atoms' potentials in each slab's middle, and followed to the interface along any field there. The spin–orbit shifts of HfZrO₄ are from r²SCAN in VASP. For HfZrO₄, VASP's first run ended with a residual of over 0.02 in its density, so the shifts are a second's, which left the kinetic energy's density unmixed.", "check_against_measurements": {"summary": "The barriers were compared with published measurements on 249 pairs, whatever face was measured and with a pair's two barriers related by its measured gap, and were 0.45 eV off for electrons and 0.53 for holes (root mean square), with the largest misses on wide gaps. Their differences between two substrates under one metal beat predicting none, though for electrons only narrowly without the gaps of over 5 eV, but those between two metals on one substrate didn't: they were 0.44 eV off against 0.38, though 70% of those measured at 0.2 eV or more had the right sign. The works were compared with those of 62 pairs, mostly from liquid drops on ceramics or glass and then raised by 28% (the median by which the solid metals' calculated surface energies exceed their liquids' measured surface tensions), and were 0.76 J/m² too high on average, most of all on nitrides, SiC and diamond, and their differences were worse than predicting none (1.04 against 0.54 J/m²). The dipole is unchecked. Where two metals' barriers were calculated to differ by 0.65 eV or more, the measured difference was typically a third of that, so a ranking of metals is the calculation's, and may not hold in real contacts. The 25 electron barriers that were calculated at 0.6 eV or less, with 1.5 eV or more for holes, were 0.5 eV too low on average. About a fifth of the library was added after this comparison: most of its magnets, ordered alloys and semimetals, every crystal of over 24 atoms, and those with Pr, Nd or a noble gas. Eleven electron barriers with those metals, seven of them Cr's, were then 0.77 eV off, or 0.43 without Cr on BN, which was 2.2 eV too low. Three more were stopped unfinished.", "properties": {"electron barrier": {"bar": "missed, with an error in a change of substrate of 0.63 eV, against a bar of 0.40 and 1.31 for predicting no change", "least_change_taken_as_resolved": "0.65 eV"}, "hole barrier": {"bar": "missed, with an error in a change of substrate of 0.80 eV, against a bar of 0.40 and 1.71 for predicting no change", "least_change_taken_as_resolved": "0.8 eV"}}, "failed": {"a barrier's change between two metals on one substrate": "an error of 0.44 eV, against a bar of 0.40 and 0.38 for predicting no change", "work of separation": "an error in a change of 1.04 J/m², against a bar of 0.45 and 0.54 for predicting no change"}}, "known_limit": "Against measurements of liquid metals on crystals with a gap, this method's works of separation did worse than predicting no change. They are those of ideal, clean faces, and can be many times the measured ones, above all on diamond, SiC and nitrides.", "warnings": ["HfZrO₄ is a small ordered cell, which stands for a crystal whose mixed atoms are usually disordered. Its gap and band edges may differ from a random one's by a few tenths of an eV.", "Nothing tests how far the two crystals would react in time, or whether this interface could be grown. Other faces, endings or oxygen contents can give very different values."], "caution": "Some of these results are doubtful; see the notes after them.", "substrate": {"formula": "HfZrO4", "space_group": "P-1", "lattice_lengths_A": [5.118, 5.194, 5.295], "face": "(001)", "cells_in_the_ending": 1, "outer_planes_before_relaxing": "O, ZrO at 0.8 Å, HfO at 1.6 Å, O₂ at 2.5 Å (the cut goes through a plane of O₂, and leaves it partly filled, with O)", "on_the_relaxed_bare_face": "each element's outermost atom lies at a depth of 0.0 Å for O, 0.9 Å for Zr and 1.2 Å for Hf", "hse06_gap_eV": 5.37, "r2scan_rvv10_gap_without_spin_orbit_coupling_eV": 4.28, "spin_orbit_coupling_included": true, "bare_ionisation_energy_eV": 8.27, "bare_electron_affinity_eV": 2.9}, "film": {"formula": "NbP", "space_group": "I4_1md", "lattice_lengths_A": [3.334, 3.334, 11.399], "face": "(001)", "cells_in_the_ending": 1, "outer_planes_before_relaxing": "Nb, P at 0.9 Å, Nb at 2.8 Å", "on_the_relaxed_bare_face": "each element's outermost atom lies at a depth of 0.0 Å for P and 0.9 Å for Nb", "note": "The lattice lengths are the unstrained crystal's, and the bare levels the strained film's.", "bare_work_function_eV": 4.6}, "fit": "5 cells of NbP(001) on 2 of HfZrO₄(001), with [120] along [1-10], in 53.2 Å² and 146 atoms; the film is strained by −1.5% and −2.9% in the plane and +2.1% along its normal", "values": {"electron_barrier_eV": 1.37, "hole_barrier_eV": 4.0, "work_of_separation_J_per_m2": 1.26, "shortest_distance_across_A": 2.08, "interface_dipole_eV": 0.34}, "standard_errors": {"electron_barrier_eV": 0.08, "hole_barrier_eV": 0.08, "work_of_separation_J_per_m2": 0.02, "shortest_distance_across_A": 0.04, "interface_dipole_eV": 0.11}, "definitions": {"electron_barrier_eV": "The substrate's conduction edge less the Fermi level.", "hole_barrier_eV": "The Fermi level less the substrate's valence edge.", "work_of_separation_J_per_m2": "The energy to part the interface into two relaxed slabs, with the film still strained.", "shortest_distance_across_A": "The shortest distance between an atom of the substrate and one of the film.", "interface_dipole_eV": "How far joining raises the film's levels against the substrate's, from where a common vacuum level puts them.", "standard_errors": "Rough allowances for tied endings, a field in a slab, charge in r²SCAN's bands or a semimetal's gap on the k-mesh. They aren't statistical, and leave out the method's own error."}, "search": ["the learned potential PET-MAD, with D3's dispersion, relaxed 32 placings of 2 pairs of endings, and has a work of separation of 2.69 J/m² for this one, against its own bare slabs", "HfZrO₄ ends, before relaxing and in one cell of its face, in O, ZrO at 0.8 Å, HfO at 1.6 Å, O₂ at 2.5 Å (the cut goes through a plane of O₂, and leaves it partly filled, with O)", "NbP ends, before relaxing and in one cell of its face, in Nb, P at 0.9 Å, Nb at 2.8 Å", "HfZrO₄'s indices are on its ordered cell's axes, and its (001) is the (001) face of its parent baddeleyite"], "other_endings": ["ranked 0.02 J/m² behind, before the first pair was started again, was the pair with HfZrO₄ ending in O, HfO at 0.8 Å, ZrO at 1.5 Å, O₂ at 2.5 Å (the cut goes through a plane of O₂, and leaves it partly filled, with O)", "only the first pair of endings was started again, so the others' values aren't given", "another pair of endings tied with the first, in that ranking or in the potential's alone"], "bonding": "shortest distance across 2.08 Å (Nb–O, the film's atom first); contacts within 1.17 times their covalent radii and 0.7 Å of both atoms' shortest: Nb–O 11.3 per nm² at 2.08–2.32 Å, Nb–Zr 1.9 per nm² at 2.85 Å", "structure": {"cell_A": [[-5.106, 5.194, 0.0], [-5.131, -5.194, 0.0], [0.0, 0.0, 48.0]], "symbols": "O O Zr Hf O O O O Hf Zr O O O O Zr Hf O O O O Hf Zr O O O O Zr Hf O O O O Hf Zr O O O O Zr Hf O O O O Hf Zr O O O O Zr Hf O O O O Hf Zr O O O O Zr Hf O O O O Hf Zr O O O O Zr Hf O O O O Hf Zr O O O O Zr Hf O O O O Hf Zr O O P Nb P Nb P Nb P Nb P Nb P Nb P Nb P Nb P Nb P Nb P Nb P Nb P Nb P Nb P Nb P Nb P Nb P Nb P Nb P Nb P Nb P Nb P Nb P Nb P Nb", "substrate_atoms": 96, "positions_from_the_learned_potential_A": [[-7.44, -1.47, 6.68], [-5.14, -4.12, 7.02], [-8.68, -0.18, 7.58], [-6.31, -2.71, 7.86], [-4.76, 3.68, 8.34], [-2.76, 1.36, 8.75], [-7.5, -1.19, 9.25], [-5.56, -3.47, 9.79], [-3.85, 2.86, 10.16], [-1.61, 0.26, 10.54], [-5.05, 4.31, 10.91], [-3.2, 1.36, 11.5], [-7.86, -1.33, 11.81], [-0.9, 0.89, 12.5], [-9.41, -0.19, 12.77], [-7.2, -2.78, 13.2], [-5.47, -1.71, 13.48], [-3.63, 1.3, 14.18], [-8.27, -1.25, 14.4], [-6.44, -3.44, 15.1], [-4.7, 2.83, 15.38], [-2.49, 0.24, 15.81], [-5.88, -0.85, 16.08], [-4.07, 1.37, 16.79], [-8.69, -1.33, 17.01], [-1.76, 0.88, 17.72], [-5.15, -0.21, 18.0], [-2.93, 2.4, 18.43], [-6.34, -1.72, 18.7], [-4.5, 1.28, 19.41], [-4.0, 3.93, 19.62], [-2.18, 1.75, 20.33], [-5.58, -2.38, 20.6], [-3.36, 0.23, 21.03], [-6.75, -0.86, 21.31], [-4.92, 1.35, 22.03], [-4.43, 3.85, 22.28], [-2.59, 0.9, 22.93], [-6.02, -0.21, 23.23], [-3.79, 2.37, 23.64], [-7.23, -1.67, 24.01], [-5.37, -3.93, 24.6], [-4.86, 3.88, 24.94], [-2.96, 1.65, 25.52], [-6.5, -2.35, 25.89], [-3.93, 0.06, 26.25], [-7.83, -1.04, 26.72], [-5.67, -3.74, 27.19], [-2.32, -1.47, 6.68], [-5.13, 1.07, 7.02], [-3.56, -0.18, 7.58], [-6.3, 2.48, 7.86], [-4.77, -1.52, 8.34], [-7.87, 1.36, 8.75], [-2.38, -1.19, 9.25], [-5.55, 1.72, 9.79], [-3.86, -2.34, 10.16], [-6.73, 0.26, 10.54], [-5.06, -0.89, 10.91], [-8.32, 1.36, 11.5], [-2.74, -1.33, 11.81], [-6.02, 0.89, 12.5], [-4.29, -0.19, 12.77], [-7.19, 2.41, 13.2], [-5.46, 3.48, 13.48], [-8.75, 1.3, 14.18], [-3.15, -1.25, 14.4], [-6.43, 1.76, 15.1], [-4.72, -2.37, 15.38], [-7.61, 0.24, 15.81], [-5.87, 4.34, 16.08], [-4.09, -3.83, 16.79], [-3.58, -1.33, 17.01], [-6.88, 0.88, 17.72], [-5.14, 4.99, 18.0], [-2.95, -2.79, 18.43], [-6.32, 3.47, 18.7], [-4.51, -3.91, 19.41], [-4.01, -1.26, 19.62], [-7.29, 1.75, 20.33], [-5.57, 2.82, 20.6], [-8.47, 0.23, 21.03], [-1.63, -0.86, 21.31], [-4.94, -3.85, 22.03], [-4.44, -1.34, 22.3], [-7.72, 0.9, 22.95], [-0.91, -0.23, 23.23], [-3.84, -2.82, 23.64], [-2.12, -1.72, 23.99], [-5.31, 1.24, 24.6], [-4.86, -1.33, 25.0], [-8.1, 1.65, 25.59], [-6.39, 2.66, 25.8], [-9.38, 0.22, 26.21], [-2.09, -0.85, 26.67], [-5.57, 1.4, 27.24], [-9.31, 0.86, 41.32], [-7.26, 1.9, 40.37], [-5.74, -3.82, 38.43], [-3.69, -2.78, 37.43], [-1.12, -0.18, 35.52], [-9.31, 0.86, 34.54], [-4.7, 4.5, 32.63], [-7.78, 0.34, 31.65], [-9.29, 0.82, 29.7], [-7.15, 1.85, 28.87], [-3.18, -1.22, 41.32], [-1.12, -0.18, 40.37], [-4.71, -0.7, 38.43], [-2.66, 0.34, 37.43], [-5.22, -2.25, 35.52], [-3.17, -1.22, 34.54], [-3.69, -2.78, 32.63], [-6.75, 3.46, 31.64], [-3.16, -1.24, 29.66], [-1.17, -0.14, 28.61], [-6.24, -0.18, 41.32], [-4.19, 0.86, 40.37], [-7.78, 0.34, 38.43], [-5.72, 1.38, 37.43], [-8.29, -1.21, 35.52], [-6.24, -0.18, 34.54], [-6.75, -1.74, 32.63], [-4.69, -0.7, 31.65], [-6.27, -0.28, 29.77], [-4.31, 0.88, 28.95], [-5.21, 2.94, 41.32], [-8.29, -1.22, 40.37], [-6.74, 3.45, 38.43], [-4.69, 4.49, 37.43], [-7.26, 1.9, 35.52], [-5.21, 2.94, 34.54], [-5.72, 1.38, 32.62], [-3.67, 2.43, 31.65], [-5.21, 3.08, 29.73], [-8.27, -1.2, 28.75], [-2.15, 1.9, 41.32], [-5.22, -2.26, 40.37], [-3.68, 2.41, 38.43], [-6.76, -1.74, 37.43], [-4.19, 0.86, 35.52], [-2.14, 1.9, 34.54], [-2.65, 0.35, 32.62], [-5.74, -3.81, 31.63], [-2.17, 1.89, 29.72], [-5.21, -2.31, 28.81]], "relaxed_positions_A": [[-7.44, -1.47, 6.68], [-5.14, -4.12, 7.02], [-8.68, -0.18, 7.58], [-6.31, -2.71, 7.86], [-4.76, 3.68, 8.34], [-2.76, 1.36, 8.75], [-7.5, -1.19, 9.25], [-5.56, -3.47, 9.79], [-3.85, 2.86, 10.16], [-1.61, 0.26, 10.54], [-5.05, 4.31, 10.91], [-3.2, 1.36, 11.5], [-7.86, -1.33, 11.81], [-0.9, 0.89, 12.5], [-9.41, -0.19, 12.77], [-7.2, -2.78, 13.2], [-5.47, -1.71, 13.48], [-3.63, 1.3, 14.18], [-8.27, -1.25, 14.4], [-6.44, -3.44, 15.1], [-4.7, 2.83, 15.38], [-2.49, 0.24, 15.81], [-5.88, -0.85, 16.08], [-4.07, 1.37, 16.79], [-8.69, -1.33, 17.01], [-1.76, 0.88, 17.72], [-5.15, -0.21, 18.0], [-2.93, 2.4, 18.43], [-6.34, -1.72, 18.7], [-4.5, 1.28, 19.41], [-4.0, 3.93, 19.62], [-2.18, 1.75, 20.33], [-5.58, -2.38, 20.6], [-3.36, 0.23, 21.03], [-6.75, -0.86, 21.31], [-4.93, 1.36, 22.0], [-4.43, 3.86, 22.25], [-2.61, 0.89, 22.93], [-6.02, -0.21, 23.25], [-3.78, 2.38, 23.64], [-7.22, -1.67, 23.97], [-5.36, -3.93, 24.57], [-4.85, 3.88, 24.9], [-2.98, 1.69, 25.51], [-6.47, -2.4, 25.88], [-3.99, 0.13, 26.21], [-7.76, -1.01, 26.63], [-5.62, -3.79, 27.17], [-2.32, -1.47, 6.68], [-5.13, 1.07, 7.02], [-3.56, -0.18, 7.58], [-6.3, 2.48, 7.86], [-4.77, -1.52, 8.34], [-7.87, 1.36, 8.75], [-2.38, -1.19, 9.25], [-5.55, 1.72, 9.79], [-3.86, -2.34, 10.16], [-6.73, 0.26, 10.54], [-5.06, -0.89, 10.91], [-8.32, 1.36, 11.5], [-2.74, -1.33, 11.81], [-6.02, 0.89, 12.5], [-4.29, -0.19, 12.77], [-7.19, 2.41, 13.2], [-5.46, 3.48, 13.48], [-8.75, 1.3, 14.18], [-3.15, -1.25, 14.4], [-6.43, 1.76, 15.1], [-4.72, -2.37, 15.38], [-7.61, 0.24, 15.81], [-5.87, 4.34, 16.08], [-4.09, -3.83, 16.79], [-3.58, -1.33, 17.01], [-6.88, 0.88, 17.72], [-5.14, 4.99, 18.0], [-2.95, -2.79, 18.43], [-6.32, 3.47, 18.7], [-4.51, -3.91, 19.41], [-4.01, -1.26, 19.62], [-7.29, 1.75, 20.33], [-5.57, 2.82, 20.6], [-8.47, 0.23, 21.03], [-1.63, -0.86, 21.31], [-4.93, -3.83, 22.0], [-4.44, -1.33, 22.28], [-7.74, 0.89, 22.95], [-0.91, -0.23, 23.23], [-3.8, -2.8, 23.65], [-2.09, -1.72, 23.96], [-5.31, 1.25, 24.59], [-4.87, -1.34, 24.98], [-8.09, 1.73, 25.59], [-6.36, 2.72, 25.88], [-9.31, 0.22, 26.14], [-2.14, -0.79, 26.57], [-5.57, 1.33, 27.24], [-9.3, 0.78, 41.34], [-7.25, 1.81, 40.39], [-5.72, -3.9, 38.45], [-3.67, -2.86, 37.45], [-1.11, -0.26, 35.54], [-9.29, 0.78, 34.56], [-4.68, 4.43, 32.65], [-7.76, 0.25, 31.65], [-9.26, 0.69, 29.69], [-7.15, 1.77, 28.88], [-3.16, -1.3, 41.34], [-1.11, -0.26, 40.39], [-4.69, -0.78, 38.45], [-2.64, 0.26, 37.45], [-5.2, -2.33, 35.54], [-3.15, -1.3, 34.56], [-3.68, -2.86, 32.64], [-6.74, 3.39, 31.64], [-3.14, -1.3, 29.65], [-1.17, -0.22, 28.54], [-6.23, -0.26, 41.34], [-4.18, 0.78, 40.39], [-7.76, 0.26, 38.45], [-5.71, 1.29, 37.45], [-8.27, -1.3, 35.54], [-6.22, -0.26, 34.56], [-6.73, -1.82, 32.65], [-4.68, -0.78, 31.64], [-6.26, -0.41, 29.75], [-4.3, 0.82, 28.96], [-5.2, 2.85, 41.34], [-8.28, -1.3, 40.39], [-6.73, 3.37, 38.45], [-4.68, 4.41, 37.45], [-7.24, 1.82, 35.54], [-5.19, 2.86, 34.56], [-5.7, 1.3, 32.64], [-3.65, 2.35, 31.65], [-5.21, 3.03, 29.72], [-8.26, -1.31, 28.63], [-2.13, 1.82, 41.34], [-5.21, -2.34, 40.39], [-3.66, 2.33, 38.45], [-6.74, -1.82, 37.45], [-4.17, 0.78, 35.54], [-2.12, 1.82, 34.56], [-2.63, 0.27, 32.64], [-5.72, -3.89, 31.63], [-2.18, 1.82, 29.7], [-5.17, -2.45, 28.78]], "largest_force_eV_per_A": 0.047}, "notes_on_the_results": {"warnings": ["HfZrO₄'s bare levels, and so the dipole, are those of its partly filled plane, and may be far from a real surface's. So may the line-up, where the crystals hardly bond.", "Alone, the slab of NbP has rearranged, moving an atom of Nb by 2.0 Å. Its bare levels are that slab's, and the work is measured against it.", "The new slab is one more start, and not a search of the face's reconstructions, and the second joined cell is one more placing. A lower joined cell would have a higher work, and could have another line-up and dipole. The comparison with measurements had each search's own bare slabs and joined cell, so it doesn't test a work that is found this way.", "The pairs of endings were ranked before this one was started again, and another could come first if it were too. The standard errors don't allow for that."]}, "run_times": ["structure search with the learned potential PET-MAD and D3 (146 atoms): 274 s on 16 vCPUs (AMD EPYC).", "r²SCAN+rVV10 potentials and edges of a bulk crystal in our DFT code (12 atoms): 6 s on 16 vCPUs (AMD EPYC).", "HSE06 band edges of a bulk crystal in our DFT code (12 atoms): 9 s on 16 vCPUs (AMD EPYC).", "r²SCAN+rVV10 relaxation of a slab in our DFT code, 5 runs (50 to 146 atoms): 48 to 780 s each on 16 vCPUs (AMD EPYC, Intel Xeon).", "r²SCAN+rVV10 single point of a slab in our DFT code, 2 runs (146 atoms): 195 to 252 s each on 60 vCPUs (AMD EPYC).", "r²SCAN+rVV10 single point of a slab in our DFT code, 3 runs (50 to 96 atoms): 77 to 214 s each on 16 vCPUs (AMD EPYC, Intel Xeon).", "r²SCAN+rVV10 single point of a slab in our DFT code, 2 runs (146 atoms): 248 to 265 s each on 32 vCPUs (AMD EPYC).", "r²SCAN+rVV10 single point of a slab in our DFT code, 3 runs (50 to 96 atoms): 33 to 155 s each on 16 vCPUs (AMD EPYC, Intel Xeon).", "potentials and band edges of a bulk crystal in our DFT code, in r²SCAN+rVV10 (12 atoms): 8 s on 16 vCPUs (Intel Xeon).", "r²SCAN+rVV10 relaxation of a slab in our DFT code (50 atoms): 135 s on 8 vCPUs (AMD EPYC).", "search of a film's placings with the learned potential PET-MAD and D3 (146 atoms): 83 s on 16 vCPUs (AMD EPYC).", "r²SCAN+rVV10 relaxation of a slab in our DFT code (146 atoms): 2,848 s on 16 vCPUs (Intel Xeon).", "HSE06 band edges of HfZrO₄, at listed points and over the zone, in our DFT code (12 atoms): 13 s on 16 vCPUs (AMD EPYC)."]}